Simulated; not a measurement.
{"series": "Local modes of C_O–Ge_Zr in monoclinic ZrO₂, by charge", "what_changes": "the charge", "about": "These values are gathered from the members' own records, and the series may have further members that aren't given here. A pair of members is compared in the methods that have both. The methods disagree on it if two put it in opposite orders, each by more than any stated margin, and it's otherwise too close to tell if one is within that margin. Signs are counted likewise. A percentage is null where the mean size is within the margin. Agreement between methods doesn't show that they're right.", "quantities": [{"quantity": "the harmonic wavenumber of the highest local vibrational mode of the defect's light atoms and their neighbours, in cm⁻¹", "methods_and_checks": ["Plane-wave PAW DFT in VASP, by finite displacements, in cells of 64 to 224 sites. Each method relaxes the defect itself, on one fixed lattice. A mode counts as local only outside the host's phonon bands, so a defect with none may still vibrate faster than one whose mode lies in a gap between them. Another method's value is for the mode that is highest in r²SCAN, though it may not be that method's own highest. It's r²SCAN's value times their ratio, which may be from a smaller cell or fewer k-points. A small v is a vacancy. For modes of heavier atoms, r²SCAN passed a check against 45 measured lines in semiconductors, with none in an oxide. It found no mode for one. Its harmonic values of the rest were 2.0% off on average and 9% at worst, and its changes between defects in one host were 8% off, with the right sign in 269 of the 270 that were over 3%. HSE06 was about 2% off, and PBEsol and RPBE 3 to 4% too low."], "members": [{"member": "-2", "note": "In r²SCAN no such mode was found."}, {"member": "+2", "note": "In r²SCAN it lies 77% above the host's phonon bands. The light atom with the largest share is C (67%), which is nearest to O at 1.27 Å and O at 1.29 Å.", "r²SCAN": 1427.0, "HSE06": 1485.0, "PBEsol": 1415.0, "RPBE": 1403.0}, {"member": "+4", "note": "In r²SCAN it lies 89% above the host's phonon bands. The light atom with the largest share is C (65%), which is nearest to O at 1.26 Å and O at 1.28 Å.", "r²SCAN": 1524.0, "HSE06": 1576.0, "PBEsol": 1508.0, "RPBE": 1496.0}], "agreement": {"margin": 10.0, "all methods": {"on_each_member's_sign": {"agree": 2, "disagree": 0}, "on_each_pair's_order": {"agree": 1, "disagree": 0}}, "HSE06 against r²SCAN": {"on_each_member's_sign": {"agree": 2, "disagree": 0}, "on_each_pair's_order": {"agree": 1, "disagree": 0}, "mean_difference": 55.0, "mean_absolute_difference_as_percent_of_the_mean_size": 3.7, "mean_absolute_difference_in_changes_between_members_as_percent_of_their_mean_size": 6.2}, "PBEsol against r²SCAN": {"on_each_member's_sign": {"agree": 2, "disagree": 0}, "on_each_pair's_order": {"agree": 1, "disagree": 0}, "mean_difference": -14.0, "mean_absolute_difference_as_percent_of_the_mean_size": 0.9, "mean_absolute_difference_in_changes_between_members_as_percent_of_their_mean_size": 4.1}, "RPBE against r²SCAN": {"on_each_member's_sign": {"agree": 2, "disagree": 0}, "on_each_pair's_order": {"agree": 1, "disagree": 0}, "mean_difference": -26.0, "mean_absolute_difference_as_percent_of_the_mean_size": 1.8, "mean_absolute_difference_in_changes_between_members_as_percent_of_their_mean_size": 4.1}}}]}